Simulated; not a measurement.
{"reaction": "SiH(CH3)3 + F → Si(CH3)3 + HF", "what": "Abstraction in the gas: F takes H from Si.", "about": "One reaction of two uncharged molecules in the gas. The first is a precursor for atomic layer or chemical vapour deposition, a fragment of one or the product of its earlier exchanges, and the other a co-reactant, etchant, by-product or radical that it may meet. Such reactions run where doses overlap, and are only analogues of those on a surface. The reaction was listed by rule, so the same pair may react faster in another way, and its molecules may never have been made. Each is taken as a monomer, though some, such as BH3 and many of Al's, dimerise. Formulas show which atoms are joined, and no multiple bonds.", "method": {"program": "PySCF 2.15.1, in Gaussian basis sets with density fitting. Elements beyond Kr have scalar-relativistic core potentials, and lighter ones no relativity.", "search": "The learned potential OrbMol-v2 searched each molecule's shapes, conformers and spins. It sought the path from random guesses with the bonds half made, and by drawing the free molecules together, and followed each saddle down on both sides. Isomers of one complex are taken to interconvert freely.", "structures": "The lowest few forms of each molecule and the lowest path's saddles were relaxed in ωB97X-D3(BJ), in def2-TZVP with def2-SVP on C and H. So were that path's intermediates, and the reactants' complex and the deepest one where the potential binds them by over 34 kJ/mol, in one whole spin. That functional also gave the harmonic vibrations (by finite differences), the dipoles, the Mayer bond orders and the Hirshfeld charges, whose free atoms are spherical, spin-restricted Hartree–Fock ones.", "energies": "Single points on those structures in def2-TZVPD, with no counterpoise correction. ωB97M-V is the main method, and each molecule has the spin that is lowest in it. Open shells are unrestricted, and so is a singlet saddle, pair's complex or molecule with a partly filled d shell, where ωB97X-D3(BJ) finds that lower. Those states were tested for stability only in that functional, from which the others start. The d⁰ molecules of Cr, Ru and Os were tested too, unless a doubt says otherwise, but are taken as open shells only where all four functionals prefer that by 8 kJ/mol or more, since exact exchange favours it. Other singlet molecules are restricted and untested. r²SCAN has no exact exchange, and usually puts barriers too low. Spin–orbit coupling is left out, but for the levels of free O, OH and halogen atoms, which are from separate first-order PBE0 runs in our DFT code.", "CCSD(T)": "On restricted Hartree–Fock orbitals with a frozen core, in def2-TZVPP, plus MP2's change on going to def2-QZVPP. It isn't extrapolated to a complete basis. Transition metals' outer s and p shells, and the d shells of Ga to Br and In to I, are correlated in these valence bases with no counterpoise correction, which overbinds their saddles and complexes (by up to 26 kJ/mol, or 39%, in a few tests in MP2).", "thermal_terms": "Ideal gases at 1 bar, of rigid rotors with unscaled harmonic vibrations, each in one conformer. The entropy of modes under about 100 cm⁻¹ is damped by Grimme's formula. All the methods share these terms."}, "known_errors": ["Against measurements on small molecules, ωB97M-V missed three of our five marks. Its reaction enthalpies are off by 7 kJ/mol on average (8%) in 27 cases with no transition metal, which passed, and by 20 (24%) in 14 with one, which missed. Its 16 rates of abstraction are off threefold on average, which passed. Its 12 other rates are off twentyfold, and their changes between like cases by 106%, which missed. The worst are its only two of transition metals: Ti(NMe2)4 with NH3 is ten million times too slow, for no known reason, and Fe(CO)4 with H2, which changes spin, 20,000 times too fast. Its 20 activation energies are off by 7 kJ/mol (42%), which missed. In that order CCSD(T), which lacks that Ti case, is off by 6%, 16%, elevenfold, eightfold and 21%. Four more cases have no calculated rate. Nearly all the rates are of silanes and germanes, and none is of Mo, W, Ru, Rh or Ir, nor of an exchange between centres, a silylation, an addition to an oxo or a transfer of O.", "In 47 random cases with a rate, most of them small, a separate search from other random starts gave one over ten times higher in 1 (2%), by 300,000 times, and over ten times lower in 2.", "DFT refines only the potential's lowest saddle for a stage, unless that fails. "], "molecules": {"SiH(CH3)3": {"spin": "singlet", "reacting_bonds": ["Si–H 1.49 Å, order 0.94"], "charges_e": ["Si +0.36"], "dipole_D": 0.64, "symmetry_number": 3}, "F": {"spin": "doublet", "dipole_D": 0.0, "symmetry_number": 1}, "Si(CH3)3": {"spin": "doublet", "dipole_D": 0.75, "symmetry_number": 3}, "HF": {"spin": "singlet", "reacting_bonds": ["F–H 0.93 Å, order 0.97"], "charges_e": ["F -0.22"], "dipole_D": 1.9, "symmetry_number": 1}}, "reaction_enthalpy_at_298_K_kJ_mol": {"ωB97M-V": -160.8, "PW6B95-D3(BJ)": -169.6, "PBE0-D3(BJ)": -174.0, "r²SCAN-D4": -178.2, "CCSD(T)": -170.8, "range": "17.4 kJ/mol, 10% of their mean size", "signs": "agree"}, "of_which_zero_point_kJ_mol": 0.1, "reaction_entropy_at_298_K_J_mol_K": 20.9, "ωB97M-V_reaction_free_energy_at_1_bar_kJ_mol": {"100 °C": -168.6, "200 °C": -170.6, "300 °C": -172.5, "400 °C": -174.4}, "paths": [{"whole_spin": "doublet", "tries": 240, "path": "The lowest found, which DFT didn't confirm whole, so it has no rate. A lower one may exist.", "stages": [{"no_saddle_in_DFT": "The potential has one between the reactants' complex and the products' complex. DFT converged no saddle from it.", "electronic_energy_of_the_potentials_saddle_over_the_free_reactants_kJ_mol": {"ωB97M-V": -5.7, "PW6B95-D3(BJ)": -10.5, "PBE0-D3(BJ)": -8.0, "r²SCAN-D4": -14.8, "range": "9.1 kJ/mol, 93% of their mean size", "signs": "agree"}}]}], "run_times": ["search over shapes, conformers and spins, with the learned potential OrbMol-v2, 3 runs (2 to 14 atoms): 12 to 17 s each on 4 vCPUs (AMD EPYC, Intel Xeon).", "ωB97X-D3(BJ) relaxations and vibrations, and single points in four functionals, in PySCF, 4 runs (1 to 14 atoms): 7 to 464 s each on 4 vCPUs (AMD EPYC, Intel Xeon).", "search for a reaction's path, with the learned potential OrbMol-v2, 2 runs (15 atoms): 332 to 623 s each on 16 vCPUs (AMD EPYC).", "ωB97X-D3(BJ) saddle search and vibrations, and single points in four functionals, in PySCF (15 atoms): 1,017 s on 8 vCPUs (AMD EPYC).", "CCSD(T) in a triple-zeta basis, and MP2 in that and a quadruple-zeta one, in PySCF (14 atoms): 525 s on 8 vCPUs (Intel Xeon).", "CCSD(T) in a triple-zeta basis, and MP2 in that and a quadruple-zeta one, in PySCF, 2 runs (1 to 2 atoms): 4 to 5 s each on 4 vCPUs (AMD EPYC, Intel Xeon).", "CCSD(T) in a triple-zeta basis, and MP2 in that and a quadruple-zeta one, in PySCF (13 atoms): 1,891 s on 16 vCPUs (AMD EPYC)."]}